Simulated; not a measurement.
{"material": "Pm-3m Na₃OCl(100) on I-4 Cu₂ZnGeTe₄(001)", "family": "junctions of semiconductors and insulators", "design": {"substrate": "Cu2ZnGeTe4", "film": "Na3OCl", "fit": 1}, "method": "One abrupt interface between two stoichiometric slabs in vacuum, at 0 K, with the film strained to the substrate. Indices are on the axes of each space group's standard setting. Each crystal was relaxed beforehand in r²SCAN+rVV10 in VASP. The learned potential PET-MAD ranked its faces and endings, and with D3 chose the arrangement, and but for magnetic metals and some other magnets set the film's thinning and inner displacements and each slab's far face, which DFT holds as they are. r²SCAN+rVV10 in our DFT code (PAW, 480 eV, dipole correction) relaxed up to 6 Å on each side of the interface, and the same atoms of each slab alone, for up to three pairs of endings. The values are those of the pair with the highest work of separation less the cost of its two cuts, which is the potential's less what the bare slabs gain in DFT. Band edges are those of the unstrained bulk crystals in HSE06, plus any spin–orbit shift from r²SCAN in VASP, lined up by the atoms' potentials in each slab's middle, and followed to the interface along any field there.", "check_against_measurements": {"summary": "The valence offsets were compared with published measurements on 103 pairs, whatever face was measured, and the conduction offsets on 40, many of them derived from measured gaps. They were 0.91 and 0.93 eV off (root mean square). Half of the valence offsets were within 0.38 eV, but 19 missed by over 1 eV, and the worst by 3.9 eV. Sorted afterwards, those with a face that is said to be made neutral by a partly filled plane, or with a warning of a field, did no better than predicting no change, and those with a gap of over 6 eV were about 1.2 eV off. The work and the dipole are unchecked. About a fifth of the library was added after this comparison: most of its magnets, ordered alloys and semimetals, every crystal of over 24 atoms, and those with Pr, Nd or a noble gas.", "properties": {"valence offset": {"bar": "missed, with a mean error in a change of 0.92 eV, against a bar of 0.35 and 1.76 for predicting no change", "least_change_taken_as_resolved": "0.95 eV"}, "conduction offset": {"bar": "missed, with a mean error in a change of 0.70 eV, against a bar of 0.35 and 1.42 for predicting no change", "least_change_taken_as_resolved": "0.95 eV"}}}, "warnings": ["Spin–orbit coupling may close or invert Cu₂ZnGeTe₄'s gap, which these edges don't allow for, so they may be out by a few tenths of an eV.", "Nothing tests how far the two crystals would react in time, or whether this interface could be grown. Other faces, endings or oxygen contents can give very different values."], "caution": "Some of these results are doubtful; see the notes after them.", "substrate": {"formula": "Cu2ZnGeTe4", "space_group": "I-4", "lattice_lengths_A": [5.994, 5.994, 11.93], "face": "(001)", "cells_in_the_ending": 2, "outer_planes_before_relaxing": "CuGe, Te₄ at 1.5 Å, Cu₂Zn₂ at 3.0 Å", "on_the_relaxed_bare_face": "each element's outermost atom lies at a depth of 0.0 Å for Ge, 0.2 Å for Te, 0.4 Å for Cu and 1.7 Å for Zn", "hse06_gap_eV": 0.39, "r2scan_rvv10_gap_without_spin_orbit_coupling_eV": 0.04, "spin_orbit_coupling_included": true, "bare_ionisation_energy_eV": 5.48, "bare_electron_affinity_eV": 5.09}, "film": {"formula": "Na3OCl", "space_group": "Pm-3m", "lattice_lengths_A": [4.433, 4.433, 4.433], "face": "(100)", "cells_in_the_ending": 1, "outer_planes_before_relaxing": "Na₂O, NaCl at 2.2 Å", "on_the_relaxed_bare_face": "each element's outermost atom lies at a depth of 0.0 Å for Na, 0.1 Å for O and 2.4 Å for Cl", "note": "The lattice lengths are the unstrained crystal's, and the bare levels the strained film's.", "hse06_gap_eV": 3.66, "r2scan_rvv10_gap_without_spin_orbit_coupling_eV": 2.75, "spin_orbit_coupling_included": false, "bare_ionisation_energy_eV": 4.84, "bare_electron_affinity_eV": 1.18}, "fit": "4 cells of Na₃OCl(100) on 2 of Cu₂ZnGeTe₄(001), with [001] along [110], in 71.9 Å² and 164 atoms; the film is strained by −4.4% and −4.4% in the plane and +2.0% along its normal", "values": {"valence_offset_eV": -1.28, "conduction_offset_eV": 1.99, "work_of_separation_J_per_m2": 1.09, "shortest_distance_across_A": 1.81, "interface_dipole_eV": -1.93, "alignment": "straddling (type I), with the lower conduction edge in Cu₂ZnGeTe₄ and the higher valence edge in Cu₂ZnGeTe₄"}, "standard_errors": {}, "definitions": {"valence_offset_eV": "The film's valence edge less the substrate's.", "conduction_offset_eV": "The film's conduction edge less the substrate's.", "work_of_separation_J_per_m2": "The energy to part the interface into two relaxed slabs, with the film still strained.", "shortest_distance_across_A": "The shortest distance between an atom of the substrate and one of the film.", "interface_dipole_eV": "How far joining raises the film's levels against the substrate's, from where a common vacuum level puts them."}, "search": ["the learned potential PET-MAD, with D3's dispersion, relaxed 32 placings of 2 pairs of endings, and has a work of separation of 1.24 J/m² for this one", "Cu₂ZnGeTe₄(001) is made neutral by a partly filled outer plane, and ends, before relaxing and in 2 cells of its face, in CuGe, Te₄ at 1.5 Å, Cu₂Zn₂ at 3.0 Å", "Na₃OCl ends, before relaxing and in one cell of its face, in Na₂O, NaCl at 2.2 Å"], "other_endings": ["in the same DFT with Na₃OCl ending in NaCl, Na₂O at 2.2 Å, which ranks 0.74 J/m² behind: valence offset −0.78 eV, conduction offset +2.49 eV, dipole −1.62 eV and work of separation 0.35 J/m², with a bare ionisation energy of 4.65 eV for Na₃OCl and Cl–Ge nearest across (its joined cell's furthest atom, of Cu, moved 1.78 Å; less sure, for a field in a slab, a rearranged joined cell and a rearranged bare slab)"], "bonding": "shortest distance across 1.81 Å (O–Ge, the film's atom first); contacts within 1.17 times their covalent radii and 0.7 Å of both atoms' shortest: O–Ge 1.4 per nm² at 1.81 Å, O–Cu 1.4 per nm² at 1.95 Å, Na–Te 15.3 per nm² at 3.07–3.44 Å, Na–Cu 1.4 per nm² at 3.20 Å, Na–Zn 1.4 per nm² at 3.32 Å", "structure": {"cell_A": [[5.994, 5.994, 0.0], [-5.994, 5.994, 0.0], [0.0, 0.0, 57.6]], "symbols": "Cu Ge Te Te Te Te Cu Zn Cu Zn Te Te Te Te Cu Ge Cu Ge Te Te Te Te Cu Zn Cu Zn Te Te Te Te Cu Ge Cu Ge Te Te Te Te Cu Zn Cu Zn Te Te Te Te Cu Ge Cu Ge Te Te Te Te Cu Zn Cu Zn Te Te Te Te Cu Ge Na Cl Na Na O Na Cl Na Na O Na Cl Na Na O Na Cl Na Na O Na Cl Na Na O Na Cl Na Na O Na Cl Na Na O Na Cl Na Na O Na Cl Na Na O Na Cl Na Na O Na Cl Na Na O Na Cl Na Na O Na Cl Na Na O Na Cl Na Na O Na Cl Na Na O Na Cl Na Na O Na Cl Na Na O Na Cl Na Na O Na Cl Na Na O Na Cl Na Na O", "substrate_atoms": 64, "positions_from_the_learned_potential_A": [[3.64, 6.53, 7.64], [1.37, 9.97, 6.52], [1.09, 2.09, 6.84], [-1.35, 10.32, 6.83], [1.43, 7.29, 6.63], [-1.07, 3.93, 6.85], [2.97, 3.02, 8.34], [0.06, 0.18, 8.33], [2.91, 8.94, 8.26], [-0.08, 5.89, 8.35], [-1.58, 1.62, 9.93], [1.46, 10.46, 9.8], [-1.52, 7.54, 9.8], [1.53, 4.44, 9.89], [0.0, 3.0, 11.37], [-3.0, 5.99, 11.37], [0.0, 8.99, 11.37], [3.0, 5.99, 11.37], [-1.43, 10.49, 12.87], [1.43, 1.49, 12.87], [-1.43, 4.5, 12.87], [1.43, 7.49, 12.87], [-0.0, 0.0, 14.35], [-3.0, 8.99, 14.35], [0.0, 5.99, 14.35], [-3.0, 3.0, 14.35], [1.49, 4.56, 15.82], [-1.49, 7.43, 15.82], [-4.5, 4.56, 15.82], [4.5, 7.43, 15.82], [3.0, 5.99, 17.33], [-0.0, 8.99, 17.33], [-3.0, 5.99, 17.33], [-0.0, 3.0, 17.33], [-4.43, 7.5, 18.84], [4.43, 4.49, 18.84], [1.56, 7.5, 18.84], [-1.56, 4.49, 18.84], [-3.0, 8.99, 20.31], [-0.0, 0.0, 20.31], [3.0, 8.99, 20.31], [0.0, 5.99, 20.31], [-1.5, 1.56, 21.79], [1.5, 10.42, 21.79], [-1.5, 7.56, 21.79], [1.5, 4.43, 21.79], [0.0, 3.0, 23.3], [-3.0, 5.99, 23.3], [0.0, 8.99, 23.3], [3.0, 5.99, 23.3], [-1.4, 10.52, 24.75], [1.44, 1.52, 24.78], [-1.41, 4.51, 24.78], [1.42, 7.46, 24.82], [-0.01, 0.02, 26.26], [-2.91, 8.98, 26.22], [-0.02, 5.96, 26.38], [-3.0, 3.03, 26.28], [1.56, 4.45, 27.78], [-1.37, 7.63, 27.77], [1.35, 10.45, 27.71], [4.49, 7.44, 27.8], [-3.31, 6.32, 28.94], [0.97, 2.0, 28.95], [3.66, 5.33, 51.08], [0.66, 5.32, 51.02], [2.17, 6.84, 48.85], [2.17, 3.83, 48.85], [3.67, 5.33, 48.86], [3.66, 5.32, 46.6], [0.66, 5.33, 46.6], [2.16, 6.83, 44.35], [2.16, 3.83, 44.35], [3.66, 5.33, 44.35], [3.66, 5.33, 42.09], [0.67, 5.33, 42.09], [2.16, 6.83, 39.83], [2.16, 3.83, 39.83], [3.66, 5.33, 39.83], [3.66, 5.33, 37.57], [0.67, 5.33, 37.57], [2.16, 6.83, 35.31], [2.16, 3.83, 35.31], [3.66, 5.33, 35.31], [3.75, 5.27, 33.03], [0.61, 5.28, 33.24], [2.05, 6.81, 29.78], [1.94, 4.15, 30.94], [3.62, 5.42, 30.88], [0.67, 2.33, 51.08], [3.66, 8.32, 51.02], [-0.82, 3.84, 48.85], [-0.83, 0.83, 48.85], [0.67, 2.33, 48.86], [0.66, 2.33, 46.6], [3.66, 8.33, 46.6], [-0.84, 3.83, 44.35], [5.16, 6.83, 44.35], [0.66, 2.33, 44.35], [0.66, 2.33, 42.09], [3.66, 8.32, 42.09], [-0.84, 3.83, 39.83], [5.16, 6.83, 39.83], [0.66, 2.33, 39.83], [0.66, 2.33, 37.57], [3.66, 8.32, 37.57], [-0.84, 3.83, 35.31], [5.16, 6.83, 35.31], [0.66, 2.33, 35.31], [0.49, 2.53, 33.1], [-2.28, 2.42, 33.25], [-1.32, 4.45, 28.83], [4.67, 7.25, 30.91], [0.6, 2.37, 30.7], [0.67, 8.32, 51.08], [-2.34, 8.32, 51.02], [-0.82, 9.83, 48.85], [-0.83, 6.83, 48.85], [0.67, 8.32, 48.86], [0.66, 8.32, 46.6], [-2.34, 8.33, 46.6], [-0.84, 9.82, 44.35], [-0.83, 6.83, 44.35], [0.66, 8.32, 44.35], [0.66, 8.32, 42.09], [-2.33, 8.32, 42.09], [-0.84, 9.82, 39.83], [-0.83, 6.83, 39.83], [0.66, 8.32, 39.83], [0.66, 8.32, 37.57], [-2.33, 8.32, 37.57], [-0.84, 9.82, 35.31], [-0.83, 6.83, 35.31], [0.66, 8.32, 35.31], [0.76, 8.3, 33.01], [-2.49, 8.25, 33.14], [-0.85, 9.98, 30.01], [-0.98, 7.05, 30.81], [0.7, 8.31, 30.83], [-2.33, 5.33, 51.08], [0.66, 11.32, 51.02], [-3.82, 6.84, 48.85], [-3.83, 3.83, 48.85], [-2.33, 5.33, 48.86], [-2.34, 5.32, 46.6], [0.66, 11.32, 46.6], [-3.83, 6.83, 44.35], [2.16, 9.82, 44.35], [-2.33, 5.33, 44.35], [-2.33, 5.33, 42.09], [0.67, 11.32, 42.09], [-3.83, 6.83, 39.83], [2.16, 9.82, 39.83], [-2.33, 5.33, 39.83], [-2.33, 5.33, 37.57], [0.67, 11.32, 37.57], [-3.83, 6.83, 35.31], [2.16, 9.82, 35.31], [-2.33, 5.33, 35.31], [-2.17, 5.19, 32.99], [-5.32, 5.36, 33.3], [-4.05, 6.75, 31.48], [2.21, 9.74, 30.62], [-2.5, 5.49, 30.57]], "relaxed_positions_A": [[3.64, 6.53, 7.64], [1.37, 9.97, 6.52], [1.09, 2.09, 6.84], [-1.35, 10.32, 6.83], [1.43, 7.29, 6.63], [-1.07, 3.93, 6.85], [2.97, 3.02, 8.34], [0.06, 0.18, 8.33], [2.91, 8.94, 8.26], [-0.08, 5.89, 8.35], [-1.58, 1.62, 9.93], [1.46, 10.46, 9.8], [-1.52, 7.54, 9.8], [1.53, 4.44, 9.89], [0.0, 3.0, 11.37], [-3.0, 5.99, 11.37], [0.0, 8.99, 11.37], [3.0, 5.99, 11.37], [-1.43, 10.49, 12.87], [1.43, 1.49, 12.87], [-1.43, 4.5, 12.87], [1.43, 7.49, 12.87], [0.0, 0.0, 14.35], [-3.0, 8.99, 14.35], [0.0, 5.99, 14.35], [-3.0, 3.0, 14.35], [1.49, 4.56, 15.82], [-1.49, 7.43, 15.82], [-4.5, 4.56, 15.82], [4.5, 7.43, 15.82], [3.0, 5.99, 17.33], [0.0, 8.99, 17.33], [-3.0, 5.99, 17.33], [0.0, 3.0, 17.33], [-4.43, 7.5, 18.84], [4.43, 4.49, 18.84], [1.56, 7.5, 18.84], [-1.56, 4.49, 18.84], [-3.0, 8.99, 20.31], [0.0, 0.0, 20.31], [3.0, 8.99, 20.31], [0.0, 5.99, 20.31], [-1.5, 1.56, 21.79], [1.5, 10.42, 21.79], [-1.5, 7.56, 21.79], [1.5, 4.43, 21.79], [0.0, 3.0, 23.3], [-3.0, 5.99, 23.3], [0.0, 8.99, 23.3], [3.0, 5.99, 23.3], [-1.4, 10.51, 24.75], [1.44, 1.52, 24.79], [-1.42, 4.49, 24.8], [1.42, 7.47, 24.85], [0.0, -0.0, 26.22], [-2.91, 8.98, 26.23], [-0.08, 6.0, 26.36], [-3.02, 3.07, 26.33], [1.55, 4.5, 27.76], [-1.33, 7.68, 27.81], [1.28, 10.45, 27.77], [4.5, 7.42, 27.79], [-3.3, 6.34, 28.93], [0.97, 2.04, 28.88], [3.65, 5.34, 51.16], [0.65, 5.33, 51.09], [2.17, 6.85, 48.93], [2.16, 3.84, 48.93], [3.66, 5.34, 48.94], [3.65, 5.33, 46.68], [0.65, 5.34, 46.68], [2.15, 6.84, 44.43], [2.15, 3.84, 44.43], [3.65, 5.34, 44.43], [3.65, 5.34, 42.17], [0.66, 5.34, 42.17], [2.15, 6.84, 39.91], [2.15, 3.84, 39.91], [3.65, 5.34, 39.91], [3.65, 5.34, 37.65], [0.66, 5.34, 37.65], [2.15, 6.84, 35.39], [2.15, 3.84, 35.39], [3.65, 5.34, 35.39], [3.72, 5.31, 33.1], [0.57, 5.29, 33.2], [2.07, 6.8, 29.88], [1.95, 4.11, 30.99], [3.63, 5.4, 30.93], [0.66, 2.34, 51.16], [3.65, 8.33, 51.09], [-0.83, 3.85, 48.93], [-0.84, 0.84, 48.93], [0.66, 2.34, 48.94], [0.65, 2.34, 46.68], [3.65, 8.34, 46.68], [-0.84, 3.84, 44.43], [5.15, 6.84, 44.43], [0.66, 2.34, 44.43], [0.65, 2.34, 42.17], [3.65, 8.33, 42.17], [-0.84, 3.84, 39.91], [5.15, 6.84, 39.91], [0.66, 2.34, 39.91], [0.65, 2.34, 37.65], [3.65, 8.33, 37.65], [-0.84, 3.84, 35.39], [5.15, 6.84, 35.39], [0.66, 2.34, 35.39], [0.49, 2.52, 33.16], [-2.29, 2.43, 33.21], [-1.32, 4.41, 28.85], [4.74, 7.2, 30.93], [0.63, 2.35, 30.63], [0.66, 8.34, 51.16], [-2.34, 8.33, 51.09], [-0.83, 9.84, 48.93], [-0.84, 6.84, 48.93], [0.66, 8.33, 48.94], [0.65, 8.33, 46.68], [-2.34, 8.34, 46.68], [-0.84, 9.83, 44.43], [-0.84, 6.84, 44.43], [0.66, 8.34, 44.43], [0.65, 8.33, 42.17], [-2.34, 8.33, 42.17], [-0.84, 9.83, 39.91], [-0.84, 6.84, 39.91], [0.66, 8.34, 39.91], [0.65, 8.33, 37.65], [-2.34, 8.33, 37.65], [-0.84, 9.83, 35.39], [-0.84, 6.84, 35.39], [0.66, 8.34, 35.39], [0.74, 8.31, 33.08], [-2.49, 8.25, 33.12], [-0.84, 9.92, 30.17], [-0.92, 6.95, 30.9], [0.7, 8.29, 30.9], [-2.34, 5.34, 51.16], [0.65, 11.33, 51.09], [-3.83, 6.85, 48.93], [-3.84, 3.84, 48.93], [-2.34, 5.34, 48.94], [-2.35, 5.33, 46.68], [0.65, 11.33, 46.68], [-3.84, 6.84, 44.43], [2.15, 9.83, 44.43], [-2.34, 5.34, 44.43], [-2.34, 5.34, 42.17], [0.66, 11.33, 42.17], [-3.84, 6.84, 39.91], [2.15, 9.83, 39.91], [-2.34, 5.34, 39.91], [-2.34, 5.34, 37.65], [0.66, 11.33, 37.65], [-3.84, 6.84, 35.39], [2.15, 9.83, 35.39], [-2.34, 5.34, 35.39], [-2.21, 5.2, 33.11], [-5.3, 5.38, 33.26], [-4.01, 6.78, 31.46], [2.21, 9.74, 30.73], [-2.5, 5.49, 30.49]], "largest_force_eV_per_A": 0.054}, "notes_on_the_results": {"known_limit": "Our DFT code often warns that a k-mesh, which is shifted off Γ, lacks the crystal's symmetry. For 107 bulk crystals with that warning, the HSE06 gaps were within 0.1 eV of VASP's. Its effect on the slabs is untested. ", "warnings": ["Cu₂ZnGeTe₄'s bare levels, and so the dipole, are those of its partly filled plane, and may be far from a real surface's. So may the line-up, where the crystals hardly bond.", "The joined cell has next to no gap in r²SCAN, so the offsets depend on how the states there are filled.", "The joined cell has rearranged, moving an atom of Ge in Cu₂ZnGeTe₄ by 1.4 Å and an atom of Na in Na₃OCl by 2.2 Å, and another search could end elsewhere.", "The crystals have begun to react or mix, and the values include that. These atoms have lost at least half of their shortest bonds to their own crystal, and are bonded to the other: 1 Na of Na₃OCl (from O to Cu).", "Alone, the slab of Cu₂ZnGeTe₄ has rearranged, moving an atom of Cu by 1.8 Å. Its bare levels are that slab's, and the work is measured against it."]}, "run_times": ["structure search with the learned potential PET-MAD and D3 (164 atoms): 280 s on 16 vCPUs (Intel Xeon).", "r²SCAN+rVV10 potentials and edges of a bulk crystal in our DFT code, 2 runs (5 to 8 atoms): 4 to 10 s each on 16 vCPUs (AMD EPYC).", "HSE06 band edges of a bulk crystal in our DFT code, 2 runs (5 to 8 atoms): 7 to 16 s each on 16 vCPUs (AMD EPYC).", "r²SCAN+rVV10 relaxation of a slab in our DFT code, 5 runs (64 to 164 atoms): 48 to 1,983 s each on 16 vCPUs (Intel Xeon).", "r²SCAN+rVV10 single point of a slab in our DFT code, 4 runs (64 to 164 atoms): 150 to 468 s each on 16 vCPUs (Intel Xeon).", "r²SCAN+rVV10 single point of a slab in our DFT code (164 atoms): 512 s on 60 vCPUs (Intel Xeon)."]}